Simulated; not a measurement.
{"material": "amorphous Si₈₁Mg₁₄Y₅ oxynitride with 39% N", "family": "silicate, aluminate and oxynitride glasses", "design": {"Al": 0, "Mg": 14, "Sr": 0, "La": 0, "Y": 5, "Sc": 0, "Ta": 0, "Ti": 0, "nitrogen": 39}, "nominal_atomic_percent": {"Si": 31.95, "Mg": 5.52, "Y": 1.97, "O": 36.94, "N": 23.62}, "method": "One small cell of this glass, which a learned potential quenched from the melt. r²SCAN in the DFT code relaxed the atoms without spin, in a cell whose volume the potential had set, and HSE06 was run on the result. A gap lies between a cell's highest filled and lowest empty levels at Γ, so tail and defect states count. The formation energy is from the elements' crystals and O₂ and N₂ molecules, with no correction. The quench is many orders of magnitude faster than any real melt's, and the glass has no hydrogen or pores, so a deposited film may be denser or lighter. This composition may crystallise, unmix or lose nitrogen when it is really melted.", "check_against_measurements": "None of these values has been checked against measurements.", "atoms_in_the_cell": {"Mg": 5, "N": 19, "O": 30, "Si": 26, "Y": 1}, "shows_crystalline_order": false, "formation_energy_ev_per_atom": -2.152, "r2scan_gap_ev": 4.097, "hse06_gap_ev": 5.028, "relaxation": {"converged": true, "steps": 9, "energy_change_ev": -0.133, "largest_force_left_ev_per_angstrom": 0.042}, "structure_from_the_learned_potential": {"cubic_cell_side_angstrom": 10.008, "positions_angstrom": {"Mg": [[2.262, 5.652, 9.412], [6.063, 1.056, 8.746], [2.149, 1.166, 3.747], [9.681, 3.184, 4.487], [7.931, 8.064, 1.214]], "N": [[3.13, 0.751, 5.505], [8.751, 5.788, 5.14], [5.928, 10.0, 5.221], [9.848, 2.192, 8.505], [5.758, 4.657, 0.093], [7.335, 9.742, 2.805], [4.0, 6.756, 9.229], [8.945, 3.532, 6.637], [7.59, 0.802, 7.348], [1.686, 4.994, 1.374], [2.365, 1.119, 8.551], [8.491, 9.208, 5.25], [1.925, 3.273, 3.74], [9.97, 7.386, 0.904], [2.116, 2.009, 1.33], [3.446, 9.357, 0.371], [7.372, 5.57, 7.785], [5.065, 7.092, 1.69], [0.216, 6.56, 3.34]], "O": [[9.002, 4.155, 2.885], [1.064, 4.658, 8.378], [8.523, 4.571, 0.037], [2.445, 7.6, 2.217], [0.8, 7.841, 5.712], [8.876, 1.429, 1.588], [4.77, 1.393, 7.2], [6.938, 0.055, 0.222], [4.483, 9.416, 2.892], [4.511, 1.996, 9.942], [6.408, 2.331, 1.583], [4.091, 3.706, 1.94], [6.547, 4.212, 5.722], [7.101, 2.938, 8.592], [7.522, 6.398, 2.549], [3.84, 4.355, 5.566], [1.694, 7.641, 8.819], [9.053, 7.663, 8.353], [0.212, 9.692, 9.442], [5.128, 2.446, 4.489], [8.43, 1.812, 4.332], [5.939, 7.645, 4.134], [6.769, 7.174, 9.707], [1.529, 3.048, 6.331], [6.791, 8.235, 7.185], [5.49, 5.06, 3.593], [0.622, 0.158, 6.831], [3.61, 9.014, 7.629], [0.403, 0.067, 4.059], [1.538, 5.437, 5.471]], "Si": [[5.203, 3.199, 0.896], [2.29, 4.017, 5.221], [0.219, 8.054, 9.424], [0.385, 6.449, 5.018], [0.717, 0.747, 8.355], [8.769, 5.661, 3.358], [7.891, 4.866, 6.314], [3.274, 0.552, 7.186], [7.211, 9.582, 6.319], [3.039, 1.137, 0.161], [0.138, 9.294, 5.563], [8.623, 0.321, 3.913], [5.247, 4.03, 4.824], [0.472, 3.505, 7.51], [7.349, 0.956, 1.483], [7.504, 7.209, 8.202], [3.262, 8.239, 9.003], [7.214, 4.498, 9.162], [3.824, 8.366, 1.776], [4.773, 1.197, 5.486], [8.293, 2.227, 7.651], [5.908, 9.229, 3.733], [2.465, 3.577, 2.1], [5.924, 6.488, 3.03], [1.122, 6.609, 1.903], [5.315, 6.36, 0.136]], "Y": [[9.84, 3.229, 0.912]]}}, "structure_relaxed_by_dft": {"cubic_cell_side_angstrom": 10.008, "positions_angstrom": {"Mg": [[2.258, 5.638, 9.397], [6.054, 1.079, 8.769], [2.081, 1.153, 3.723], [9.631, 3.191, 4.434], [7.931, 8.109, 1.214]], "N": [[3.139, 0.763, 5.464], [8.737, 5.802, 5.13], [5.935, 9.995, 5.207], [9.833, 2.173, 8.467], [5.75, 4.656, 0.091], [7.376, 9.738, 2.8], [3.998, 6.749, 9.222], [8.945, 3.537, 6.621], [7.553, 0.797, 7.355], [1.697, 5.004, 1.384], [2.368, 1.114, 8.549], [8.489, 9.172, 5.294], [1.877, 3.272, 3.741], [9.973, 7.39, 0.912], [2.13, 2.016, 1.341], [3.467, 9.364, 0.344], [7.388, 5.574, 7.781], [5.083, 7.09, 1.681], [0.251, 6.549, 3.36]], "O": [[8.983, 4.181, 2.868], [1.009, 4.599, 8.471], [8.492, 4.643, 0.056], [2.473, 7.613, 2.191], [0.818, 7.814, 5.754], [8.881, 1.486, 1.489], [4.767, 1.351, 7.196], [6.906, 0.062, 0.249], [4.517, 9.427, 2.857], [4.512, 2.016, 9.957], [6.396, 2.335, 1.613], [4.091, 3.718, 1.974], [6.533, 4.198, 5.759], [7.119, 2.948, 8.594], [7.553, 6.443, 2.538], [3.836, 4.384, 5.492], [1.691, 7.631, 8.83], [9.033, 7.692, 8.377], [0.205, 9.685, 9.455], [5.158, 2.442, 4.505], [8.437, 1.78, 4.326], [5.941, 7.639, 4.129], [6.769, 7.168, 9.704], [1.568, 3.045, 6.36], [6.755, 8.233, 7.21], [5.571, 5.051, 3.589], [0.637, 0.13, 6.84], [3.599, 9.006, 7.597], [0.377, 0.014, 4.08], [1.489, 5.394, 5.532]], "Si": [[5.206, 3.207, 0.93], [2.28, 4.003, 5.218], [0.224, 8.053, 9.436], [0.383, 6.44, 5.032], [0.712, 0.736, 8.366], [8.784, 5.685, 3.353], [7.892, 4.873, 6.306], [3.255, 0.546, 7.159], [7.193, 9.563, 6.332], [3.048, 1.15, 0.168], [0.139, 9.256, 5.588], [8.616, 0.276, 3.964], [5.264, 4.028, 4.809], [0.477, 3.492, 7.502], [7.37, 0.983, 1.482], [7.499, 7.209, 8.205], [3.258, 8.235, 8.98], [7.215, 4.504, 9.163], [3.847, 8.373, 1.749], [4.784, 1.195, 5.494], [8.285, 2.22, 7.628], [5.926, 9.22, 3.716], [2.456, 3.587, 2.11], [5.957, 6.49, 3.01], [1.138, 6.622, 1.908], [5.315, 6.357, 0.13]], "Y": [[9.847, 3.298, 0.849]]}}, "run_times": ["a learned potential's quench at 7 K/ps in LAMMPS, 4 melts to a run, 4 runs (398 atoms): 4,513 to 4,726 s each on 4 vCPUs (AMD EPYC).", "a learned potential's quench of 6 small cells in LAMMPS (81 atoms): 292 s on 4 vCPUs (AMD EPYC).", "r²SCAN relaxation, 6 runs (76 to 84 atoms): 16 to 32 s each on 16 vCPUs (AMD EPYC, Intel Xeon).", "r²SCAN single point, 6 runs (76 to 84 atoms): 5 to 31 s each on 16 vCPUs (AMD EPYC, Intel Xeon).", "HSE06 single point, 6 runs (76 to 84 atoms): 10 to 45 s each on 16 vCPUs (AMD EPYC, Intel Xeon)."]}